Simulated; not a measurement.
{"formula": "SrLa2PtO6", "space_group": "P2_1/c", "property": "effective masses", "method": {"name": "r²SCAN without spin–orbit coupling or phonons, as the bare bands' conductivity masses, averaged over each edge's carriers at 300 K", "program": "The DFT code and BoltzTraP2 26.3.1"}, "notes": ["A carrier's mass is the harmonic mean over directions.", "The distance to the next band is the least at one k-point, among the states within 0.1 eV of the edge.", "Spin–orbit coupling on its heavy atoms can change the masses markedly.", "Coordinates of k are in the reciprocal axes of the conventional cell.", "The remaining notes are on the crystal's structure and ground state.", "In our tests on compounds of Rh, Ir, Pd, Pt or Au with oxygen or a halogen, the gap in r²SCAN was typically 30 to 50% narrower than HSE06's, which may itself be too wide.", "With spin–orbit coupling a gap in r²SCAN is usually too narrow, so it needn't be nearer the real one than the gap without."], "caution": "Some of these results are doubtful; see the notes after them.", "values": {"electron_mass_mₑ": 2.1, "electron_masses_by_direction_mₑ": {"along b": 1.4, "along a": 2.4, "normal to the ab plane": 3.0}, "electron_density_of_states_mass_mₑ": 4.2, "effective_density_of_conduction_states_at_300_K_per_cm3": 2.1e+20, "conduction_bottom_at": "zone-boundary point k = (0.5, 0.5, −0.5)", "distance_to_the_next_conduction_band_eV": 0.0, "hole_mass_mₑ": 3.2, "hole_masses_by_direction_mₑ": {"at 15° from c": 2.9, "along b": 3.1, "at 15° from the normal to the bc plane": 3.8}, "hole_density_of_states_mass_mₑ": 4.5, "effective_density_of_valence_states_at_300_K_per_cm3": 2.4e+20, "valence_top_at": "zone-boundary point k = (0.5, 0, 0)", "distance_to_the_next_valence_band_eV": 0.0}, "structure": {"cell": {"a": 5.748, "b": 6.116, "c": 10.08, "beta": 124.3}, "sites": [["Sr", "2a", 0, 0, 0], ["La", "4e", 0.2651, 0.0581, 0.745], ["Pt", "2d", 0.5, 0, 0.5], ["O", "4e", 0.1504, 0.0633, 0.2769], ["O", "4e", 0.2634, 0.6744, 0.0533], ["O", "4e", 0.411, 0.2219, 0.0761]], "relaxed_in": "r²SCAN", "starting_structure": "a guess, made by putting other elements into a known structure and scaling its cell"}, "ground_state": {"method": "r²SCAN", "program": "dft", "energy_above_hull_meV_per_atom": 38, "magnetic_order": "none"}, "notes_on_the_results": {"notes": ["Two bands meet at the conduction bottom."], "on_the_method": {"known_error": "We have no test on bands as narrow as its holes', whose masses depend strongly on the functional, and whose real carriers often hop as small polarons."}}, "run_times": {"this_property": ["r²SCAN single point with band energies, 6 runs (20 atoms, 36 k-points): from 12 s (bands at 63 k-points) to 35 s (bands at 320 k-points) on 16 vCPUs (AMD EPYC), summing to 2.5 min.", "BoltzTraP2, band interpolation and Boltzmann transport (20 atoms, 10 bands, 629 irreducible k-points): 32 s on 4 vCPUs (AMD EPYC).", "Together these used 42 vCPU-minutes."]}}